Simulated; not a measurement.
{"subject": "Diffusion of N as an interstitial along the coincidence interface of NiAl(110) with N-terminated wurtzite AlN(000-1)", "series": ["Interstitials diffusing along the coincidence interface of NiAl(110) with N-terminated wurtzite AlN(000-1), in which the moving element changes", "Diffusion of N as an interstitial along interfaces of NiAl (CsCl type), in which the liner or cap changes"], "method": "Plane-wave PAW r²SCAN, at a cutoff of 510 eV, with no spin–orbit coupling, zero-point energy, tunnelling or entropy. The periodic cell has 196 sites and one defect, 8.1 Å from its images. Its size is fixed, as are the atoms at its second interface, 14.2 Å away through the NiAl and 10.3 Å on the other side. The perfect crystal's cell has 128 sites, and meshes that are about as dense. A learned potential proposed the defect's forms and the hops between them, some of several atoms at once, from 4.5 Å into the NiAl, where heights are negative, to 1.0 Å beyond the interface. The guest wasn't tried on the sites of the AlN or inside that, where it may lie lower. An optimiser of ours then relaxed on r²SCAN's forces the forms that might be lowest, and the forms and saddles of the lowest routes, aiming at 0.03 eV/Å, on 4 k-points and with a Gaussian smearing of 0.25 eV. Those runs had no spin. Hops in which atoms pass from site to site in a ring round the cell, or that take an antisite about half its width from the rest of the defect, were left out. Each relaxed hop was traced from end to end, in steps that move no atom by more than about 1 Å, so a short one may have no points but its ends and its top. No frequencies were calculated. Each energy is a single point on 26 k-points, with a search for lower electronic states, extrapolated from a smearing of 0.15 eV. There the program solves a few k-points and interpolates to the rest, and the search's trials take a coarser mesh. The other methods are such single points on r²SCAN's deciding structures, on 26 k-points, scaled to their own volume of NiAl: PBEsol (480 eV, lengths × 0.9993) and RPBE (480 eV, lengths × 1.0186). Lengths, charges and moments are r²SCAN's. A route is a chain of hops that carries N on without end, at least partly along the named direction, and its migration barrier is its highest point over that defect's lowest form. Each migration barrier counts from the lowest state in its own cell, so where the interface binds the mover it can have a higher one than the crystal and still carry more.", "known_errors": "In random cases without a gap, a second search, twice as hard and on another potential, changed the easiest direction's value by 0.03 eV on average (2% of the mean value), and by over 0.1 eV in 4 of 32, and the other direction's by 0.02 eV on average (1% of the mean value), and by over 0.1 eV in 3 of 32. In tests, mostly of metals' grain boundaries, a new search in a cell of about twice the area changed the easiest direction's value by 0.15 eV on average (8% of the mean value), and by over 0.1 eV in 7 of 12, and the other direction's by 0.13 eV on average (6% of the mean value), and by over 0.1 eV in 3 of 11. One ordered boundary or interface at 0 K isn't a real one, which is more disordered and has many routes.", "lab_check": "This sort missed its lab check, of activation energies along wires' interfaces. Differences between liners or caps were off by 0.39 eV, or 128% of their measured size. Real liners and caps are often amorphous, and ours are crystals.", "clean_interface": {"method": "r²SCAN", "surface_cells_of_wire_and_partner": [8, 11], "angle_between_their_shortest_lattice_vectors_deg": 12.4, "wire_strain_percent": 0, "partner_principal_strains_percent": [3.7, -2.7], "wire_thickness_A": 14.2, "partner_thickness_A": 10.3, "wire_atoms_in_a_full_layer": 16, "wire_atoms_added_at_the_interface": -4, "wires_outer_layers": [{"atoms": 12, "spacing_from_the_partners_first_layer_A": 1.84}], "pairs_across_the_interface": {"Al-Al": {"shortest_A": 2.65, "within_2.9_A": {"pairs_per_nm2": 6.5, "mean_A": 2.77}}, "Al-N": {"shortest_A": 1.88, "within_2.3_A": {"pairs_per_nm2": 7.5, "mean_A": 1.94}}, "Ni-Al": {"shortest_A": 2.72, "within_2.94_A": {"pairs_per_nm2": 5.4, "mean_A": 2.83}}, "Ni-N": {"shortest_A": 1.98, "within_2.34_A": {"pairs_per_nm2": 5.4, "mean_A": 2.03}}}, "work_of_separation_J_m2": 3.96, "parted_face": "The faces keep the interface's own arrangement or number of atoms, so they aren't both perfect.", "work_of_adhesion_against_a_perfect_face_J_m2": 3.44, "work_of_parting_one_layer_within_the_wire_J_m2": 3.42, "found_by": "learned potentials' searches over translations and the number of the wire's formula units, with the lowest forms relaxed in r²SCAN. The orientation and termination were chosen, and the interface was kept sharp.", "antisites": "The clean interface already has Ni on a site of the crystal's Al (2.8 Å from the plane). Sites here are named by their atoms in the clean cell. So a guest or vacancy in such an atom's place is really on the other sublattice, and its binding includes that antisite's removal, while the other element in its place restores the crystal's order."}, "in_the_perfect_crystal": [{"defect": "N as an interstitial", "searched": {"PET-MAD": {"starts": 23, "forms": 2, "paths": 15}, "r²SCAN": {"forms": 2, "paths": 1}}, "forms": [{"form": "A", "N": {"neighbours_A": {"Ni": [1.85, 1.85], "Al": [1.98, 1.98, 1.98, 1.98]}, "next_atom_beyond_those_A": 3.24, "Voronoi_volume_A3": 7.3, "Bader_charge_e": -2.29}, "over_the_lowest_form_eV": {"r²SCAN": 0.0}}, {"form": "B", "N": {"neighbours_A": {"Al": [1.79, 1.79], "Ni": [2.0, 2.0, 2.0, 2.01]}, "next_atom_beyond_those_A": 3.24, "Voronoi_volume_A3": 7.2}, "over_the_lowest_form_eV": {"r²SCAN": 0.16}}], "main_hops": [{"hop": 1, "between_forms": ["A", "B"], "atoms_that_move_A": [["N", 1.43]], "N_at_the_top": {"neighbours_A": {"Al": [1.81, 1.81], "Ni": [1.88, 1.88]}, "next_atom_beyond_those_A": 2.57, "Voronoi_volume_A3": 8.0, "Bader_charge_e": -1.93}, "top_over_its_two_ends_eV": {"r²SCAN": [0.54, 0.38]}, "top_over_the_lowest_form_eV": {"r²SCAN": 0.54}}], "lowest_route_in_any_direction": {"hops_in_a_repeat": 2, "repeat_A": 2.86, "highest_hop": 1, "migration_barrier_eV": {"r²SCAN": 0.54, "PBEsol": 0.51, "RPBE": 0.41}}}], "at_the_interface": [{"defect": "N as an interstitial", "searched": {"PET-MAD": {"starts": 224, "forms": 78, "paths": 352}, "r²SCAN": {"forms": 17, "paths": 16, "further_tops_looked_at": 22}}, "forms": [{"form": "A", "N": {"height_A": -1.5, "neighbours_A": {"Al": [1.91, 1.99, 2.03, 2.05, 2.06], "Ni": [2.26]}, "next_atom_beyond_those_A": 2.99, "Voronoi_volume_A3": 9.3, "Bader_charge_e": -2.5}, "over_the_lowest_form_eV": {"r²SCAN": 0.0}}, {"form": "B", "N": {"height_A": -1.76, "neighbours_A": {"Al": [1.86, 1.92, 2.02], "Ni": [1.9, 1.9]}, "next_atom_beyond_those_A": 3.07, "Voronoi_volume_A3": 10.3, "Bader_charge_e": -2.11}, "over_the_lowest_form_eV": {"r²SCAN": 0.78}}, {"form": "C", "N": {"height_A": -1.53, "neighbours_A": {"Al": [1.89, 1.91, 2.02], "Ni": [1.93, 1.94, 2.15]}, "next_atom_beyond_those_A": 3.0, "Voronoi_volume_A3": 8.3}, "over_the_lowest_form_eV": {"r²SCAN": 0.8}}, {"form": "D", "N": {"height_A": -1.47, "neighbours_A": {"Al": [1.92, 1.93, 2.1, 2.14], "Ni": [1.96, 1.98]}, "next_atom_beyond_those_A": 3.02, "Voronoi_volume_A3": 8.6, "Bader_charge_e": -2.21}, "over_the_lowest_form_eV": {"r²SCAN": 1.16}}, {"form": "E", "N": {"height_A": -1.06, "neighbours_A": {"Al": [1.9, 1.93, 1.96], "Ni": [1.95, 1.96]}, "next_atom_beyond_those_A": 2.66, "Voronoi_volume_A3": 8.5}, "atoms_between_sites": ["N", "Ni"], "host_atoms_well_off_their_sites": 1, "over_the_lowest_form_eV": {"r²SCAN": 1.37}}, {"form": "F", "N": {"height_A": -1.37, "neighbours_A": {"Al": [1.83, 1.86], "Ni": [1.89, 2.06, 2.1]}, "next_atom_beyond_those_A": 2.8, "Voronoi_volume_A3": 9.2, "Bader_charge_e": -1.86}, "atoms_between_sites": ["N", "Ni"], "host_atoms_well_off_their_sites": 1, "over_the_lowest_form_eV": {"r²SCAN": 1.77}}], "main_hops": [{"hop": 1, "between_forms": ["E", "B"], "atoms_that_move_A": [["N", 1.72]], "N_at_the_top": {"height_A": -1.22, "neighbours_A": {"Al": [1.84, 1.87], "Ni": [1.91, 1.94]}, "next_atom_beyond_those_A": 2.49, "Voronoi_volume_A3": 9.3, "Bader_charge_e": -1.89}, "top_over_its_two_ends_eV": {"r²SCAN": [0.21, 0.79]}, "top_over_the_lowest_form_eV": {"r²SCAN": 1.58}}, {"hop": 2, "between_forms": ["E", "F"], "atoms_that_move_A": [["N", 0.77]], "N_at_the_top": {"height_A": -1.27, "neighbours_A": {"Al": [1.86, 1.86], "Ni": [1.89, 2.02]}, "next_atom_beyond_those_A": 2.34, "Voronoi_volume_A3": 9.2, "Bader_charge_e": -1.9}, "top_over_its_two_ends_eV": {"r²SCAN": [0.44, 0.04]}, "top_over_the_lowest_form_eV": {"r²SCAN": 1.81}}, {"hop": 3, "between_forms": ["D", "C"], "atoms_that_move_A": [["N", 2.86]], "N_at_the_top": {"height_A": -1.47, "neighbours_A": {"Al": [1.8, 1.81]}, "next_atom_beyond_those_A": 2.02, "Voronoi_volume_A3": 9.0}, "top_over_its_two_ends_eV": {"r²SCAN": [0.77, 1.13]}, "top_over_the_lowest_form_eV": {"r²SCAN": 1.93}}, {"hop": 4, "between_forms": ["D", "F"], "atoms_that_move_A": [["N", 1.99]], "N_at_the_top": {"height_A": -1.41, "neighbours_A": {"Al": [1.84, 1.89], "Ni": [1.88, 2.05, 2.24]}, "next_atom_beyond_those_A": 2.65, "Voronoi_volume_A3": 9.2, "Bader_charge_e": -1.86}, "top_over_its_two_ends_eV": {"r²SCAN": [0.78, 0.18]}, "top_over_the_lowest_form_eV": {"r²SCAN": 1.94}}], "lowest_route_along_[001]": {"hops_in_a_repeat": 10, "repeat_A": {"[001]": 11.45, "[1-10]": 8.1}, "highest_hop": 4, "migration_barrier_eV": {"r²SCAN": 1.94, "PBEsol": 1.9, "RPBE": 1.78}}, "lowest_route_along_[1-10]": {"hops_in_a_repeat": 10, "repeat_A": {"[001]": 11.45, "[1-10]": 8.1}, "highest_hop": 4, "migration_barrier_eV": {"r²SCAN": 1.94, "PBEsol": 1.9, "RPBE": 1.78}}}], "result": {"in the perfect crystal": {"migration_barrier_eV": {"r²SCAN": 0.54, "PBEsol": 0.51, "RPBE": 0.41}}, "along [001]": {"migration_barrier_eV": {"r²SCAN": 1.94, "PBEsol": 1.9, "RPBE": 1.78}}, "along [1-10]": {"migration_barrier_eV": {"r²SCAN": 1.94, "PBEsol": 1.9, "RPBE": 1.78}}, "segregation_energy_eV_negative_if_bound": {"r²SCAN": -2.21, "PBEsol": -2.01, "RPBE": -2.03}, "easiest_top_over_the_lowest_state_in_the_perfect_crystal_eV": {"r²SCAN": -0.27, "PBEsol": -0.12, "RPBE": -0.25}, "easiest_direction_less_the_perfect_crystal_eV": {"r²SCAN": 1.4, "PBEsol": 1.39, "RPBE": 1.38}, "agreement": "The methods agree on the sign. In r²SCAN, PBEsol and RPBE the migration barrier is higher along the interface. They span 0.02 eV, or 1% of the largest.", "with_the_segregation_energy_counted": {"about": "That difference plus the segregation energy is the change in the activation energy of the flux that this defect carries, while it's dilute and in equilibrium with the perfect crystal. A strongly bound one soon fills its sites, and then gains less. Another defect may carry more.", "easiest_direction_less_the_perfect_crystal_eV": {"r²SCAN": -0.81, "PBEsol": -0.63, "RPBE": -0.66}, "agreement": "The methods agree on the sign. In r²SCAN, PBEsol and RPBE that flux has a lower activation energy along the interface. They span 0.18 eV, or 22% of the largest."}, "log10_rates": {"about": "The common logarithm of (kT/h) exp(−E/kT), per second, with that migration barrier as E. The prefactor is assumed, and entropies and correlation are left out, so it may be off by a few powers of ten. It's for a defect that is already there.", "at_100_C": {"easiest direction": {"r²SCAN": -13.3, "PBEsol": -12.8, "RPBE": -11.2, "spread": 2.1}, "perfect crystal": {"r²SCAN": 5.6, "PBEsol": 6.0, "RPBE": 7.4, "spread": 1.8}}, "at_400_C": {"easiest direction": {"r²SCAN": -1.4, "PBEsol": -1.1, "RPBE": -0.2, "spread": 1.2}, "perfect crystal": {"r²SCAN": 9.1, "PBEsol": 9.3, "RPBE": 10.1, "spread": 1.0}}}}, "structures": {"of": "N as an interstitial, at the interface, relaxed in r²SCAN", "cell_A": [[0.0, 8.0993, 0.0], [-11.4542, 0.0, 0.0], [0.2327, -0.3445, 24.4566]], "interface_at_z_A": 12.23, "symbols": "Ni Al Ni Al Ni Al Ni Al Ni Al Ni Al Ni Al Ni Al N N N N N N N N N N N Al Al Al Al Al Al Al Al Al Al Al Ni Al Ni Al Ni Al Ni Al Ni Al Ni Al Ni Al Ni Al Ni Al Ni Al Ni Al Ni Al Ni Al Ni Al Ni Al Ni Al Ni Al Ni Al Ni Al Ni Al Ni Al Ni Al Ni Al Ni Al Ni Al Ni Al Ni Al Ni Al Ni Al Ni Al Ni Al Ni Al Ni Al Ni Al Ni Al Ni Al Ni Al Ni Al Ni Al Ni Al Ni Al Al Ni Al Ni Al Ni Ni Al Al Ni N N N N N N N N N N N Al Al Al Al Al Al Al Al Al Al Al N N N N N N N N N N N Al Al Al Al Al Al Al Al Al Al Al N N N N N N N N N N N Al Al Al Al Al Al Al Al Al Al Al N", "lowest_form_A": [[5.09, -0.4, 23.45], [6.52, -6.47, 23.68], [5.02, -4.46, 23.68], [6.48, -2.45, 23.76], [7.93, -0.39, 23.56], [9.36, -6.48, 23.72], [7.87, -4.44, 23.73], [9.36, -2.44, 23.8], [10.82, -0.41, 23.74], [0.75, -6.5, 23.74], [10.77, -4.47, 23.66], [0.78, -2.43, 23.79], [2.26, -0.44, 23.71], [3.63, -6.49, 23.71], [2.19, -4.51, 23.53], [3.64, -2.44, 23.75], [10.0, -6.96, 20.65], [6.87, -6.23, 20.62], [3.76, -5.52, 20.57], [0.62, -4.78, 20.55], [8.94, -4.02, 20.59], [5.83, -3.27, 20.62], [2.74, -2.56, 20.61], [11.07, -1.82, 20.6], [7.9, -1.08, 20.56], [4.77, -0.34, 20.54], [1.67, -7.69, 20.62], [8.25, -7.44, 21.22], [5.12, -6.71, 21.16], [2.01, -5.92, 21.19], [10.34, -5.18, 21.24], [7.21, -4.47, 21.28], [4.11, -3.79, 21.26], [1.0, -3.06, 21.16], [9.3, -2.25, 21.09], [6.15, -1.49, 21.16], [3.05, -0.79, 21.26], [11.4, -8.18, 21.29], [4.84, -6.12, 1.27], [6.25, -4.12, 1.27], [4.83, -2.11, 1.33], [6.25, -0.06, 1.18], [7.68, -6.12, 1.3], [9.13, -4.11, 1.26], [7.67, -2.08, 1.3], [9.1, -0.06, 1.23], [10.55, -6.15, 1.3], [0.55, -4.13, 1.22], [10.57, -2.09, 1.3], [0.56, -0.07, 1.27], [1.98, -6.17, 1.27], [3.39, -4.13, 1.23], [2.0, -2.1, 1.32], [3.44, -0.07, 1.22], [4.84, -4.12, 3.31], [6.28, -2.1, 3.32], [4.86, -0.08, 3.24], [6.29, -6.15, 3.28], [7.72, -4.12, 3.32], [9.14, -2.1, 3.31], [7.7, -0.07, 3.25], [9.13, -6.14, 3.3], [10.56, -4.13, 3.28], [0.54, -2.1, 3.31], [10.55, -0.07, 3.28], [0.53, -6.14, 3.28], [1.97, -4.12, 3.25], [3.4, -2.1, 3.32], [1.98, -0.07, 3.29], [3.41, -6.15, 3.27], [4.86, -2.12, 5.33], [6.3, -8.18, 5.29], [4.88, -6.16, 5.24], [6.29, -4.12, 5.33], [7.74, -2.11, 5.34], [9.14, -8.17, 5.32], [7.73, -6.14, 5.32], [9.15, -4.12, 5.38], [10.56, -2.08, 5.37], [0.53, -8.17, 5.31], [10.54, -6.15, 5.31], [0.52, -4.12, 5.31], [1.93, -2.09, 5.34], [3.42, -0.08, 5.28], [1.95, -6.16, 5.26], [3.39, -4.12, 5.28], [4.87, -8.17, 7.28], [6.28, -6.13, 7.32], [4.82, -4.07, 7.31], [6.31, -2.09, 7.35], [7.74, -8.17, 7.33], [9.13, -6.14, 7.42], [7.7, -4.12, 7.42], [9.16, -2.1, 7.42], [10.59, -8.16, 7.34], [0.52, -6.12, 7.32], [10.57, -4.13, 7.44], [0.56, -2.14, 7.44], [1.97, -8.17, 7.31], [3.44, -6.14, 7.17], [1.98, -4.14, 7.28], [3.38, -2.08, 7.3], [4.75, -5.92, 9.15], [6.18, -4.05, 9.41], [4.75, -2.12, 9.25], [6.27, -8.19, 9.28], [7.48, -6.14, 9.52], [9.11, -4.17, 9.42], [7.72, -2.07, 9.5], [9.24, -8.17, 9.35], [10.67, -6.19, 9.43], [3.39, -1.47, 11.36], [10.64, -2.15, 9.5], [0.66, -8.15, 9.39], [2.07, -6.16, 9.11], [3.21, -4.09, 9.4], [2.06, -1.95, 9.45], [3.5, -8.02, 9.28], [4.57, -3.65, 11.29], [6.18, -1.82, 11.37], [5.43, -6.67, 11.24], [7.52, -4.13, 11.32], [9.21, -2.18, 11.43], [7.88, -8.16, 11.2], [9.01, -6.15, 11.5], [10.57, -4.46, 11.25], [10.78, -8.14, 11.29], [1.14, -5.9, 11.2], [0.75, -2.68, 11.29], [0.68, -4.17, 9.41], [8.27, -7.33, 13.09], [5.14, -6.66, 13.09], [1.9, -5.94, 12.99], [10.24, -5.19, 13.16], [7.22, -4.43, 13.24], [4.07, -3.72, 13.18], [0.94, -2.93, 13.17], [9.28, -2.22, 13.31], [6.16, -1.51, 13.24], [3.06, -0.84, 13.11], [11.34, -8.14, 13.19], [10.03, -6.97, 13.8], [6.87, -6.17, 13.74], [3.69, -5.48, 13.59], [0.56, -4.72, 13.69], [8.93, -3.98, 13.79], [5.82, -3.29, 13.76], [2.7, -2.57, 13.78], [11.02, -1.76, 13.8], [7.91, -1.0, 13.75], [4.78, -0.32, 13.72], [1.64, -7.72, 13.63], [9.99, -6.96, 15.66], [6.86, -6.23, 15.63], [3.72, -5.5, 15.54], [0.62, -4.76, 15.6], [8.95, -4.01, 15.69], [5.82, -3.29, 15.66], [2.7, -2.56, 15.65], [11.04, -1.81, 15.69], [7.91, -1.04, 15.66], [4.77, -0.33, 15.62], [1.67, -7.71, 15.56], [8.24, -7.4, 16.25], [5.11, -6.67, 16.19], [2.0, -5.96, 16.17], [10.33, -5.2, 16.23], [7.2, -4.47, 16.23], [4.08, -3.76, 16.2], [0.96, -3.01, 16.23], [9.29, -2.25, 16.23], [6.15, -1.52, 16.2], [3.03, -0.78, 16.2], [11.39, -8.14, 16.23], [8.25, -7.38, 18.14], [5.12, -6.65, 18.09], [2.0, -5.93, 18.08], [10.33, -5.19, 18.12], [7.2, -4.45, 18.12], [4.08, -3.72, 18.1], [0.97, -2.98, 18.12], [9.29, -2.23, 18.13], [6.15, -1.5, 18.1], [3.02, -0.77, 18.1], [11.38, -8.12, 18.12], [10.0, -6.94, 18.74], [6.86, -6.2, 18.71], [3.74, -5.48, 18.67], [0.62, -4.75, 18.67], [8.94, -4.0, 18.69], [5.82, -3.26, 18.7], [2.72, -2.53, 18.7], [11.05, -1.78, 18.69], [7.9, -1.04, 18.67], [4.77, -0.31, 18.66], [1.66, -7.68, 18.72], [-6.61, -0.41, 10.73]], "top_of_the_easiest_route_A": [[5.09, -0.4, 23.45], [6.52, -6.47, 23.68], [5.02, -4.46, 23.68], [6.48, -2.45, 23.76], [7.93, -0.39, 23.56], [9.36, -6.48, 23.72], [7.87, -4.44, 23.73], [9.36, -2.44, 23.8], [10.82, -0.41, 23.74], [0.75, -6.5, 23.74], [10.77, -4.47, 23.66], [0.78, -2.43, 23.79], [2.26, -0.44, 23.71], [3.63, -6.49, 23.71], [2.19, -4.51, 23.53], [3.64, -2.44, 23.75], [10.0, -6.96, 20.65], [6.87, -6.23, 20.62], [3.76, -5.52, 20.57], [0.62, -4.78, 20.55], [8.94, -4.02, 20.59], [5.83, -3.27, 20.62], [2.74, -2.56, 20.61], [11.07, -1.82, 20.6], [7.9, -1.08, 20.56], [4.77, -0.34, 20.54], [1.67, -7.69, 20.62], [8.25, -7.44, 21.22], [5.12, -6.71, 21.16], [2.01, -5.92, 21.19], [10.34, -5.18, 21.24], [7.21, -4.47, 21.28], [4.11, -3.79, 21.26], [1.0, -3.06, 21.16], [9.3, -2.25, 21.09], [6.15, -1.49, 21.16], [3.05, -0.79, 21.26], [11.4, -8.18, 21.29], [4.85, -6.11, 1.26], [6.26, -4.1, 1.26], [4.84, -2.1, 1.33], [6.27, -0.05, 1.18], [7.69, -6.11, 1.29], [9.14, -4.1, 1.25], [7.68, -2.07, 1.3], [9.11, -0.05, 1.23], [10.56, -6.14, 1.29], [0.56, -4.11, 1.22], [10.58, -2.08, 1.3], [0.56, -0.06, 1.26], [2.0, -6.16, 1.26], [3.4, -4.11, 1.22], [2.01, -2.08, 1.33], [3.45, -0.06, 1.22], [4.86, -4.09, 3.3], [6.3, -2.07, 3.32], [4.88, -0.05, 3.24], [6.3, -6.12, 3.28], [7.72, -4.09, 3.3], [9.15, -2.07, 3.31], [7.71, -0.04, 3.26], [9.14, -6.12, 3.28], [10.58, -4.1, 3.26], [0.56, -2.07, 3.31], [10.57, -0.04, 3.28], [0.56, -6.12, 3.26], [1.99, -4.1, 3.25], [3.43, -2.07, 3.32], [2.0, -0.05, 3.28], [3.44, -6.12, 3.26], [4.89, -2.08, 5.34], [6.32, -8.14, 5.3], [4.9, -6.11, 5.24], [6.31, -4.08, 5.33], [7.76, -2.07, 5.35], [9.16, -8.14, 5.32], [7.75, -6.1, 5.31], [9.19, -4.08, 5.34], [10.59, -2.05, 5.36], [0.56, -8.13, 5.29], [10.58, -6.11, 5.26], [0.56, -4.08, 5.3], [1.97, -2.05, 5.34], [3.45, -0.04, 5.28], [1.99, -6.12, 5.23], [3.43, -4.08, 5.28], [4.88, -8.12, 7.31], [6.3, -6.08, 7.29], [4.84, -4.02, 7.35], [6.32, -2.02, 7.35], [7.78, -8.08, 7.39], [9.22, -6.09, 7.35], [7.76, -4.08, 7.35], [9.18, -2.04, 7.41], [10.64, -8.12, 7.34], [0.57, -6.07, 7.25], [10.64, -4.07, 7.4], [0.59, -2.09, 7.42], [1.99, -8.12, 7.29], [3.47, -6.08, 7.17], [2.03, -4.08, 7.28], [3.43, -2.02, 7.32], [4.76, -5.94, 9.22], [6.28, -4.04, 9.3], [4.78, -1.89, 9.34], [6.26, -7.99, 9.32], [7.72, -6.07, 9.29], [9.17, -4.09, 9.37], [7.73, -1.86, 9.42], [9.28, -8.07, 9.39], [10.8, -6.09, 9.37], [3.42, -1.58, 11.32], [10.63, -2.09, 9.49], [0.68, -8.09, 9.36], [2.06, -6.07, 9.07], [3.28, -4.01, 9.45], [2.09, -1.88, 9.41], [3.46, -7.94, 9.28], [4.76, -3.62, 11.25], [6.23, -1.51, 11.44], [5.55, -6.37, 11.35], [7.41, -4.83, 11.37], [9.23, -1.99, 11.39], [7.76, -7.69, 11.28], [9.43, -6.09, 11.4], [10.65, -4.22, 11.17], [10.84, -8.13, 11.29], [1.17, -5.84, 11.18], [0.78, -2.48, 11.28], [0.76, -4.04, 9.39], [8.22, -7.43, 13.28], [5.08, -6.68, 13.14], [1.87, -5.94, 12.97], [10.22, -5.22, 13.09], [7.16, -4.5, 13.3], [4.06, -3.72, 13.14], [0.91, -2.93, 13.15], [9.21, -2.24, 13.24], [6.12, -1.52, 13.3], [3.05, -0.86, 13.06], [11.31, -8.16, 13.2], [9.97, -7.0, 13.81], [6.85, -6.24, 13.79], [3.66, -5.47, 13.6], [0.53, -4.73, 13.67], [8.88, -4.02, 13.75], [5.79, -3.31, 13.77], [2.68, -2.58, 13.76], [10.97, -1.78, 13.79], [7.87, -1.05, 13.84], [4.74, -0.32, 13.76], [1.62, -7.72, 13.6], [9.98, -6.97, 15.68], [6.83, -6.26, 15.69], [3.69, -5.51, 15.55], [0.59, -4.77, 15.58], [8.94, -4.03, 15.66], [5.8, -3.3, 15.67], [2.68, -2.56, 15.64], [11.01, -1.83, 15.67], [7.89, -1.09, 15.72], [4.74, -0.34, 15.64], [1.65, -7.72, 15.54], [8.22, -7.42, 16.26], [5.08, -6.68, 16.2], [1.97, -5.97, 16.16], [10.31, -5.22, 16.23], [7.18, -4.49, 16.22], [4.05, -3.76, 16.2], [0.94, -3.02, 16.22], [9.27, -2.28, 16.25], [6.12, -1.54, 16.22], [3.0, -0.8, 16.21], [11.37, -8.16, 16.22], [8.24, -7.39, 18.15], [5.1, -6.66, 18.1], [1.98, -5.94, 18.07], [10.32, -5.2, 18.12], [7.19, -4.45, 18.12], [4.06, -3.73, 18.1], [0.96, -2.99, 18.11], [9.28, -2.25, 18.15], [6.13, -1.51, 18.12], [3.0, -0.78, 18.1], [11.37, -8.13, 18.12], [9.99, -6.95, 18.73], [6.85, -6.2, 18.7], [3.72, -5.48, 18.67], [0.61, -4.76, 18.67], [8.93, -4.02, 18.7], [5.81, -3.27, 18.7], [2.7, -2.54, 18.7], [11.04, -1.79, 18.69], [7.89, -1.05, 18.67], [4.75, -0.32, 18.66], [1.65, -7.68, 18.72], [6.9, -3.11, 10.82]]}, "run_times": ["search for forms and paths on the learned potential PET-MAD (197 atoms): 4,665 s on 16 vCPUs (Intel Xeon).", "r²SCAN relaxations of forms, paths and saddles in the DFT code, 17 runs (197 atoms): 14 to 131 s each on one H100.", "force constants on the learned potential PET-MAD, from which DFT's optimiser starts, 13 runs (197 atoms): 52 to 267 s each on 8 vCPUs (AMD EPYC, Intel Xeon).", "search for forms and paths on the learned potential PET-MAD, 16 runs (129 to 197 atoms): 2 to 908 s each on 8 vCPUs (AMD EPYC, Intel Xeon).", "r²SCAN single point, with a search for lower electronic states, in the DFT code, 11 runs (196 to 197 atoms): 45 to 62 s each on one H100.", "PBEsol stresses of the perfect crystal, for its lattice, in the DFT code (2 atoms): 5 s on 16 vCPUs (AMD EPYC).", "PBEsol single point, with a search for lower electronic states, in the DFT code, 3 runs (197 atoms): 23 to 26 s each on one H100.", "RPBE stresses of the perfect crystal, for its lattice, in the DFT code (2 atoms): 7 s on 16 vCPUs (AMD EPYC).", "RPBE single point, with a search for lower electronic states, in the DFT code, 4 runs (129 to 197 atoms): 24 to 40 s each on one H100.", "PBEsol single point, with a search for lower electronic states, in the DFT code, 3 runs (129 to 196 atoms): 129 to 312 s each on 16 vCPUs (Intel Xeon).", "RPBE single point, with a search for lower electronic states, in the DFT code, 2 runs (129 to 196 atoms): 179 to 473 s each on 16 vCPUs (Intel Xeon).", "r²SCAN relaxations of forms, paths and saddles in the DFT code, 3 runs (129 atoms): 172 to 382 s each on 8 vCPUs (AMD EPYC, Intel Xeon).", "r²SCAN single point, with a search for lower electronic states, in the DFT code, 3 runs (129 atoms): 257 to 319 s each on 16 vCPUs (AMD EPYC).", "r²SCAN single point, with a search for lower electronic states, in the DFT code (128 atoms): 31 s on one H200.", "PBEsol single point, with a search for lower electronic states, in the DFT code (128 atoms): 17 s on one H200.", "RPBE single point, with a search for lower electronic states, in the DFT code (128 atoms): 22 s on one H200."]}